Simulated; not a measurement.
{"formula": "RaTa2O6", "space_group": "Pbam", "property": "Bader charges", "method": {"name": "r²SCAN, with Bader's analysis of the density", "program": "our DFT code", "known_error": "In our tests on over 100 crystals, our DFT code's and VASP's mean charges of an element differed by 0.01 e in the median, and by about 0.3 e at most, in perchlorates, where our DFT code's match a calculation with all the electrons."}, "notes": ["A Bader charge is not an oxidation state: in a salt it's usually smaller, and in an alloy it also counts how the atoms share the space.", "Our own script averages the atoms' charges, and gives any maximum of the density on a bond between two like atoms of a non-metal or metalloid to those atoms.", "The values leave out spin–orbit coupling.", "The remaining notes are on the crystal's structure and ground state.", "Nearly all the compounds of Ra from which the hull is built are copies of like elements' compounds, so a missing competing phase is likelier than usual.", "In a wide-gap oxide of Ti, V, Nb, Ta, Mo or W, the gap in r²SCAN is typically 0 to 15% below the measured edge of absorption, by our tests."], "values": {"mean_charges_e": {"Ra": 1.7, "Ta": 3.02, "O": -1.29}, "mean_basin_volumes_Å3": {"Ra": 26.0, "Ta": 9.3, "O": 13.9}}, "structure": {"cell": {"a": 6.213, "b": 10.467, "c": 3.933}, "sites": [["Ra", "2a", 0, 0, 0], ["Ta", "4h", 0.0471, 0.3496, 0.5], ["O", "4g", 0.0788, 0.3442, 0], ["O", "4h", 0.1291, 0.7997, 0.5], ["O", "4h", 0.1913, 0.5337, 0.5]], "relaxed_in": "r²SCAN", "starting_structure": "a guess, made by putting other elements into another crystal's structure, with its cell estimated from like compounds, by learned potentials and a fit to DFT's volumes"}, "ground_state": {"method": "r²SCAN", "program": "our DFT code", "energy_above_hull_meV_per_atom": 0, "magnetic_order": "none"}, "notes_on_the_results": {"notes": ["The remaining notes are on the crystal's structure and ground state.", "The crystal's relaxation began in space group P2_1/c with 18 atoms in the primitive cell, and ended within 0.03 Å of the higher symmetry of space group Pbam."]}, "run_times": {"this_property": ["Our DFT code, r²SCAN single point with Bader charges (18 atoms, 144 k-points): 51 s on 4 vCPUs (Intel Xeon)."]}}